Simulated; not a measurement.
{"formula": "CaAlSiN3", "space_group": "P2_1", "property": "orbital make-up of the electronic states", "method": {"name": "r²SCAN, with Löwdin's projections of the states", "program": "our DFT code", "known_error": "In our tests on 61 crystals, our DFT code and VASP agreed within 0.05 eV on a centre and 1 point on a share nine times in ten, but another choice of orbitals often changes a share by 10 to 60% of itself, and typically moves a centre by 0.1 eV, or by 0.3 for an early metal's d and 0.7 for a metal's p."}, "notes": ["Our DFT code projects the states on free atoms' orbitals, made orthogonal by Löwdin's method, and our own script averages over energy, so counts and shares are approximate.", "A shell's centre is the mean energy of the middle 80% of its filled states, over all its element's atoms, and its marks are the means around their 10% and 90% points. Its count includes its share of the bonds, so a formally empty shell has one too.", "What a shell has below the lowest energy that is counted, as in the 2s bands of N, O and F, is left out, so its count can be short.", "Energies are from the valence-band top, and states are counted down to −12 eV. A shell may have gaps between its marks, so its centre is a mean and needn't be a level. Weight in a distant band can pull a mark far out, and the centre too.", "The shares of the highest filled and the lowest empty state are means over any states that are degenerate with them. Those within 0.3 eV can differ, since a flatter band nearby can outweigh that state.", "The rest of the states lies in shells that aren't named, such as most elements' outer s, or in no orbital, as between the atoms. Most metals' empty p shells aren't projected on, so their neighbours' counts and shares take in part of that weight.", "The empty d shell of Ca is projected on for the shares, and not for the counts.", "The d shell of Ca is wide enough to take in part of the neighbours' states, so its weight in the filled states can be too high.", "The remaining notes are on the crystal's structure and ground state.", "The gap in r²SCAN is typically 20 to 30% too narrow, by our tests."], "values": {"filled_shells": {"Al 3p": {"electrons_per_atom": 0.9, "centre_eV": -3.47, "lower_mark_eV": -5.9, "upper_mark_eV": -1.4}, "Si 3p": {"electrons_per_atom": 1.1, "centre_eV": -4.32, "lower_mark_eV": -6.2, "upper_mark_eV": -2.2}, "N 2p": {"electrons_per_atom": 4.7, "centre_eV": -2.6, "lower_mark_eV": -5.9, "upper_mark_eV": -0.6}}, "shares_within_0.3_eV_of_the_valence_band_top_percent": {"N 2p": 89, "Ca 3d": 5, "Al 3p": 1, "the rest": 4}, "shares_within_0.3_eV_of_the_conduction_band_bottom_percent": {"Ca 3d": 83, "Si 3p": 4, "Al 3p": 3, "N 2p": 2, "the rest": 8}, "shares_of_the_highest_filled_state_percent": {"N 2p": 93, "Ca 3d": 2, "the rest": 5}, "shares_of_the_lowest_empty_state_percent": {"Ca 3d": 83, "Si 3p": 4, "Al 3p": 3, "N 2p": 2, "the rest": 7}}, "structure": {"cell": {"a": 5.648, "b": 5.043, "c": 5.662, "beta": 119.6}, "sites": [["Ca", "2a", 0.1905, 0, 0.0059], ["Al", "2a", 0.1683, 0.4686, 0.6528], ["Si", "2a", 0.4833, 0.9722, 0.6499], ["N", "2a", 0.1739, 0.1059, 0.5836], ["N", "2a", 0.2604, 0.5061, 0.0166], ["N", "2a", 0.4213, 0.6305, 0.5672]], "relaxed_in": "r²SCAN", "starting_structure": "a guess, made by putting other elements into another crystal's structure, and relaxing or resizing it with learned potentials"}, "ground_state": {"method": "r²SCAN", "program": "our DFT code", "energy_above_hull_meV_per_atom": 0, "magnetic_order": "none"}, "run_times": {"this_property": ["Our DFT code, r²SCAN single point with density of states, 2 runs (12 atoms, 5×5×5 k-mesh, 11×11×11 k-mesh for the density of states): 23 to 24 s each on 16 vCPUs (AMD EPYC).", "Of these, the runs added for the analysis of the shells (methods run: r²SCAN) used 6.4 vCPU-minutes.", "Of these, the runs added for the analysis of the band edges (methods run: r²SCAN) used 6.1 vCPU-minutes.", "A calculation may also rest on runs that weren't added for it."]}}